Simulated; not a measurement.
{"material": "P6/mmm LaGa₂(0001) on Pnma BaCu₂Se₂(101)", "family": "metals on semiconductors and insulators", "design": {"substrate": "BaCu2Se2", "film": "LaGa2", "fit": 1}, "method": "One abrupt interface between two stoichiometric slabs in vacuum, at 0 K, with the film strained to the substrate. Indices are on the axes of each space group's standard setting. Each crystal was relaxed beforehand in r²SCAN+rVV10 in VASP. The learned potential PET-MAD ranked its faces and endings, and with D3 chose the arrangement, and but for magnetic metals and some other magnets set the film's thinning and inner displacements and each slab's far face, which DFT holds as they are. r²SCAN+rVV10 in our DFT code (PAW, 480 eV, dipole correction) relaxed up to 6 Å on each side of the interface, and the same atoms of each slab alone, for up to three pairs of endings. The values are those of the pair with the highest work of separation less the cost of its two cuts, which is the potential's less what the bare slabs gain in DFT. Band edges are those of the unstrained bulk crystals in HSE06, plus any spin–orbit shift from r²SCAN in VASP, lined up by the atoms' potentials in each slab's middle, and followed to the interface along any field there.", "check_against_measurements": {"summary": "The barriers were compared with published measurements on 249 pairs, whatever face was measured and with a pair's two barriers related by its measured gap, and were 0.45 eV off for electrons and 0.53 for holes (root mean square), with the largest misses on wide gaps. Their differences between two substrates under one metal beat predicting none, though for electrons only narrowly without the gaps of over 5 eV, but those between two metals on one substrate didn't: they were 0.44 eV off against 0.38, though 70% of those measured at 0.2 eV or more had the right sign. The works were compared with those of 62 pairs, mostly from liquid drops on ceramics or glass and then raised by 28% (the median by which the solid metals' calculated surface energies exceed their liquids' measured surface tensions), and were 0.76 J/m² too high on average, most of all on nitrides, SiC and diamond, and their differences were worse than predicting none (1.04 against 0.54 J/m²). The dipole is unchecked. Where two metals' barriers were calculated to differ by 0.65 eV or more, the measured difference was typically a third of that, so a ranking of metals is the calculation's, and may not hold in real contacts. The 25 electron barriers that were calculated at 0.6 eV or less, with 1.5 eV or more for holes, were 0.5 eV too low on average. About a fifth of the library was added after this comparison: most of its magnets, ordered alloys and semimetals, every crystal of over 24 atoms, and those with Pr, Nd or a noble gas. Eleven electron barriers with those metals, seven of them Cr's, were then 0.77 eV off, or 0.43 without Cr on BN, which was 2.2 eV too low. Three more were stopped unfinished.", "properties": {"electron barrier": {"bar": "missed, with an error in a change of substrate of 0.63 eV, against a bar of 0.40 and 1.31 for predicting no change", "least_change_taken_as_resolved": "0.65 eV"}, "hole barrier": {"bar": "missed, with an error in a change of substrate of 0.80 eV, against a bar of 0.40 and 1.71 for predicting no change", "least_change_taken_as_resolved": "0.8 eV"}}, "failed": {"a barrier's change between two metals on one substrate": "an error of 0.44 eV, against a bar of 0.40 and 0.38 for predicting no change", "work of separation": "an error in a change of 1.04 J/m², against a bar of 0.45 and 0.54 for predicting no change"}}, "known_limit": "Against measurements of liquid metals on crystals with a gap, this method's works of separation did worse than predicting no change. They are those of ideal, clean faces, and can be many times the measured ones, above all on diamond, SiC and nitrides.", "warnings": ["Nothing tests how far the two crystals would react in time, or whether this interface could be grown. Other faces, endings or oxygen contents can give very different values."], "caution": "Some of these results are doubtful; see the notes after them.", "substrate": {"formula": "BaCu2Se2", "space_group": "Pnma", "lattice_lengths_A": [9.511, 4.175, 10.752], "face": "(101)", "cells_in_the_ending": 1, "outer_planes_before_relaxing": "CuSe, Se at 0.6 Å, BaCu at 1.0 Å, BaCu at 1.8 Å", "on_the_relaxed_bare_face": "each element's outermost atom lies at a depth of 0.0 Å for Se, 0.8 Å for Cu and 1.2 Å for Ba", "hse06_gap_eV": 1.69, "r2scan_rvv10_gap_without_spin_orbit_coupling_eV": 1.0, "spin_orbit_coupling_included": true, "bare_ionisation_energy_eV": 5.05, "bare_electron_affinity_eV": 3.36}, "film": {"formula": "LaGa2", "space_group": "P6/mmm", "lattice_lengths_A": [4.283, 4.283, 4.457], "face": "(0001)", "cells_in_the_ending": 1, "outer_planes_before_relaxing": "La, Ga₂ at 2.2 Å", "on_the_relaxed_bare_face": "each element's outermost atom lies at a depth of 0.0 Å for La and 2.1 Å for Ga", "note": "The lattice lengths are the unstrained crystal's, and the bare levels the strained film's.", "bare_work_function_eV": 3.25}, "fit": "4 cells of LaGa₂(0001) on 1 of BaCu₂Se₂(101), with [11-20] along [010], in 59.9 Å² and 116 atoms; the film is strained by −2.5% and −3.2% in the plane and +3.0% along its normal", "values": {"electron_barrier_eV": 0.53, "hole_barrier_eV": 1.16, "work_of_separation_J_per_m2": 1.82, "shortest_distance_across_A": 2.85, "interface_dipole_eV": -0.64}, "standard_errors": {}, "definitions": {"electron_barrier_eV": "The substrate's conduction edge less the Fermi level.", "hole_barrier_eV": "The Fermi level less the substrate's valence edge.", "work_of_separation_J_per_m2": "The energy to part the interface into two relaxed slabs, with the film still strained.", "shortest_distance_across_A": "The shortest distance between an atom of the substrate and one of the film.", "interface_dipole_eV": "How far joining raises the film's levels against the substrate's, from where a common vacuum level puts them."}, "search": ["the learned potential PET-MAD, with D3's dispersion, relaxed 48 placings of 6 pairs of endings, and has a work of separation of 1.93 J/m² for this one", "BaCu₂Se₂ ends, before relaxing and in one cell of its face, in CuSe, Se at 0.6 Å, BaCu at 1.0 Å, BaCu at 1.8 Å", "LaGa₂ ends, before relaxing and in one cell of its face, in La, Ga₂ at 2.2 Å"], "other_endings": ["in the same DFT with BaCu₂Se₂ ending in Se, CuSe at 0.4 Å, Ba at 0.8 Å, Cu at 1.1 Å, which ranks 0.19 J/m² behind: electron barrier 0.51 eV, hole barrier 1.18 eV, dipole −0.31 eV and work of separation 1.64 J/m², with a bare ionisation energy of 4.74 eV for BaCu₂Se₂ and La–Se nearest across (its joined cell's furthest atom, of Cu, moved 0.95 Å; less sure, for the start of a reaction or of mixing)", "in the same DFT with BaCu₂Se₂ ending in Se, BaCu at 1.3 Å, CuSe at 2.2 Å, which ranks 0.46 J/m² behind: electron barrier 0.12 eV, hole barrier 1.57 eV, dipole −0.15 eV and work of separation 1.39 J/m², with a bare ionisation energy of 4.97 eV for BaCu₂Se₂ and La–Se nearest across (its joined cell's furthest atom, of Cu, moved 1.17 Å; less sure, for charge in r²SCAN's own bands)"], "bonding": "shortest distance across 2.85 Å (La–Cu, the film's atom first); contacts within 1.17 times their covalent radii and 0.7 Å of both atoms' shortest: La–Cu 11.7 per nm² at 2.85–3.48 Å, La–Se 10.0 per nm² at 3.03–3.21 Å", "structure": {"cell_A": [[4.175, 0.0, 0.0], [0.0, 14.354, 0.0], [0.0, 0.0, 53.76]], "symbols": "Se Se Cu Ba Cu Cu Ba Cu Se Se Se Cu Se Ba Cu Cu Ba Se Cu Se Se Se Cu Ba Cu Cu Ba Cu Se Se Se Cu Se Ba Cu Cu Ba Se Cu Se Se Se Cu Ba Cu Cu Ba Cu Se Se Se Cu Se Ba Cu Cu Ba Se Cu Se Se Se Cu Ba Cu Cu Ba Cu Se Se Se Cu Se Ba Cu Cu Ba Se Cu Se Ga Ga La Ga Ga La Ga Ga La Ga Ga La Ga Ga La Ga Ga La Ga Ga La Ga Ga La Ga Ga La Ga Ga La Ga Ga La Ga Ga La", "substrate_atoms": 80, "positions_from_the_learned_potential_A": [[1.06, 13.93, 6.62], [3.13, 6.12, 6.93], [3.14, 0.48, 7.32], [1.04, 3.62, 7.49], [3.13, 8.22, 8.05], [1.04, 6.74, 8.15], [3.13, 11.83, 8.49], [1.05, 0.37, 8.93], [1.05, 9.26, 8.87], [3.13, 1.86, 9.34], [1.04, 5.27, 10.18], [3.13, 4.03, 10.41], [1.04, 13.0, 10.67], [3.13, 7.47, 11.13], [1.04, 10.41, 11.07], [3.13, 12.97, 11.93], [1.04, 1.6, 11.99], [3.13, 10.41, 12.39], [1.04, 5.1, 12.72], [3.13, 3.86, 12.94], [1.04, 7.35, 13.73], [3.13, 14.25, 14.04], [3.13, 8.72, 14.23], [1.04, 11.63, 14.51], [3.13, 2.24, 14.85], [1.04, 0.56, 15.34], [3.13, 5.52, 15.67], [1.04, 8.44, 15.96], [1.04, 2.9, 16.15], [3.13, 9.8, 16.45], [1.04, 13.29, 17.24], [3.13, 12.05, 17.47], [1.04, 6.74, 17.8], [3.13, 1.2, 18.2], [1.04, 4.18, 18.25], [3.13, 6.67, 19.06], [1.04, 9.65, 19.11], [3.13, 4.11, 19.51], [1.04, 13.15, 19.84], [3.13, 11.91, 20.07], [1.04, 1.05, 20.86], [3.13, 7.95, 21.16], [3.13, 2.42, 21.35], [1.04, 5.33, 21.64], [3.13, 10.29, 21.97], [1.04, 8.61, 22.46], [3.13, 13.57, 22.8], [1.04, 2.13, 23.08], [1.04, 10.95, 23.27], [3.13, 3.5, 23.58], [1.04, 6.99, 24.37], [3.13, 5.75, 24.59], [1.04, 0.44, 24.92], [3.13, 9.25, 25.32], [1.04, 12.24, 25.38], [3.13, 0.37, 26.18], [1.04, 3.35, 26.24], [3.13, 12.16, 26.63], [1.04, 6.85, 26.96], [3.13, 5.61, 27.19], [1.04, 9.1, 27.98], [3.13, 1.65, 28.29], [3.13, 10.47, 28.48], [1.04, 13.39, 28.76], [3.14, 4.02, 29.02], [1.04, 2.24, 29.59], [3.13, 7.28, 29.92], [1.03, 10.08, 30.18], [1.05, 4.68, 30.38], [3.13, 11.56, 30.65], [1.04, 0.65, 31.65], [3.13, 13.82, 31.96], [1.05, 8.35, 32.17], [3.14, 3.03, 32.16], [1.05, 5.91, 32.58], [3.14, 8.51, 33.76], [1.04, 11.29, 33.06], [3.13, 5.72, 33.98], [1.06, 1.89, 34.17], [3.13, 13.17, 34.44], [1.03, 11.91, 47.14], [3.12, 13.1, 47.14], [1.04, 14.31, 45.09], [1.03, 11.92, 42.87], [3.12, 13.11, 42.87], [1.04, 14.33, 40.66], [1.04, 11.91, 38.28], [3.13, 13.12, 38.64], [1.04, 14.3, 36.28], [3.12, 8.32, 47.14], [1.03, 9.51, 47.14], [3.13, 10.72, 45.09], [3.12, 8.33, 42.87], [1.03, 9.52, 42.87], [3.13, 10.68, 40.63], [3.13, 8.26, 38.14], [1.04, 9.47, 38.4], [3.13, 10.7, 36.33], [1.03, 4.73, 47.14], [3.12, 5.92, 47.14], [1.04, 7.13, 45.09], [1.03, 4.74, 42.87], [3.12, 5.93, 42.87], [1.04, 7.11, 40.57], [1.04, 4.76, 38.04], [3.12, 5.91, 38.39], [1.04, 7.22, 35.79], [3.12, 1.14, 47.14], [1.03, 2.33, 47.14], [3.13, 3.54, 45.09], [3.12, 1.16, 42.87], [1.03, 2.34, 42.87], [3.13, 3.58, 40.59], [3.12, 1.17, 38.25], [1.03, 2.37, 38.54], [3.12, 3.5, 36.13]], "relaxed_positions_A": [[1.06, 13.93, 6.62], [3.13, 6.12, 6.93], [3.14, 0.48, 7.32], [1.04, 3.62, 7.49], [3.13, 8.22, 8.05], [1.04, 6.74, 8.15], [3.13, 11.83, 8.49], [1.05, 0.37, 8.93], [1.05, 9.26, 8.87], [3.13, 1.86, 9.34], [1.04, 5.27, 10.18], [3.13, 4.03, 10.41], [1.04, 13.0, 10.67], [3.13, 7.47, 11.13], [1.04, 10.41, 11.07], [3.13, 12.97, 11.93], [1.04, 1.6, 11.99], [3.13, 10.41, 12.39], [1.04, 5.1, 12.72], [3.13, 3.86, 12.94], [1.04, 7.35, 13.73], [3.13, 14.25, 14.04], [3.13, 8.72, 14.23], [1.04, 11.63, 14.51], [3.13, 2.24, 14.85], [1.04, 0.56, 15.34], [3.13, 5.52, 15.67], [1.04, 8.44, 15.96], [1.04, 2.9, 16.15], [3.13, 9.8, 16.45], [1.04, 13.29, 17.24], [3.13, 12.05, 17.47], [1.04, 6.74, 17.8], [3.13, 1.2, 18.2], [1.04, 4.18, 18.25], [3.13, 6.67, 19.06], [1.04, 9.65, 19.11], [3.13, 4.11, 19.51], [1.04, 13.15, 19.84], [3.13, 11.91, 20.07], [1.04, 1.05, 20.86], [3.13, 7.95, 21.16], [3.13, 2.42, 21.35], [1.04, 5.33, 21.64], [3.13, 10.29, 21.97], [1.04, 8.61, 22.46], [3.13, 13.57, 22.8], [1.04, 2.13, 23.08], [1.04, 10.95, 23.27], [3.13, 3.5, 23.58], [1.04, 6.99, 24.37], [3.13, 5.75, 24.59], [1.04, 0.44, 24.92], [3.13, 9.25, 25.32], [1.04, 12.24, 25.38], [3.13, 0.37, 26.18], [1.04, 3.35, 26.24], [3.13, 12.16, 26.63], [1.04, 6.85, 26.96], [3.13, 5.61, 27.19], [1.04, 9.1, 27.98], [3.13, 1.65, 28.29], [3.13, 10.47, 28.48], [1.04, 13.39, 28.76], [3.13, 3.99, 29.06], [1.04, 2.27, 29.6], [3.13, 7.27, 29.96], [1.04, 10.08, 30.19], [1.04, 4.66, 30.43], [3.13, 11.53, 30.64], [1.04, 0.62, 31.52], [3.13, 13.81, 31.92], [1.04, 8.36, 32.14], [3.13, 2.91, 32.26], [1.04, 5.95, 32.68], [3.13, 8.61, 33.86], [1.04, 11.29, 33.09], [3.13, 5.75, 34.02], [1.04, 2.29, 34.6], [3.13, 13.25, 34.39], [1.04, 12.0, 47.26], [3.13, 13.19, 47.26], [1.05, 14.4, 45.22], [1.04, 12.01, 42.99], [3.13, 13.2, 42.99], [1.04, 14.42, 40.74], [1.04, 12.01, 38.39], [3.13, 13.22, 38.62], [1.04, 14.34, 36.29], [3.13, 8.41, 47.26], [1.04, 9.6, 47.26], [3.13, 10.81, 45.22], [3.13, 8.42, 42.99], [1.04, 9.61, 42.99], [3.13, 10.77, 40.7], [3.13, 8.39, 38.31], [1.04, 9.58, 38.44], [3.13, 10.83, 36.33], [1.04, 4.82, 47.26], [3.13, 6.01, 47.26], [1.05, 7.22, 45.22], [1.04, 4.83, 42.99], [3.13, 6.02, 42.99], [1.04, 7.22, 40.71], [1.04, 4.9, 38.22], [3.13, 6.04, 38.58], [1.04, 7.36, 35.86], [3.13, 1.23, 47.26], [1.04, 2.42, 47.26], [3.13, 3.63, 45.22], [3.13, 1.24, 42.99], [1.04, 2.43, 42.99], [3.13, 3.66, 40.71], [3.13, 1.26, 38.39], [1.04, 2.47, 38.51], [3.13, 3.7, 36.28]], "largest_force_eV_per_A": 0.054}, "notes_on_the_results": {"warnings": ["The joined cell has rearranged, moving an atom of Cu in BaCu₂Se₂ by 1.8 Å, and another search could end elsewhere.", "The crystals have begun to react or mix, and the values include that. These atoms have lost at least half of their shortest bonds to their own crystal, and are bonded to the other: 1 Cu of BaCu₂Se₂ (from Se to La) and 1 Se of BaCu₂Se₂ (from Cu to La)."]}, "run_times": ["structure search with the learned potential PET-MAD and D3 (116 atoms): 229 s on 16 vCPUs (AMD EPYC).", "r²SCAN+rVV10 potentials and edges of a bulk crystal in our DFT code (20 atoms): 10 s on 16 vCPUs (AMD EPYC).", "HSE06 band edges of a bulk crystal in our DFT code (20 atoms): 23 s on 60 vCPUs (AMD EPYC).", "r²SCAN+rVV10 relaxation of a slab in our DFT code, 6 runs (80 to 116 atoms): 129 to 1,116 s each on 16 vCPUs (AMD EPYC).", "r²SCAN+rVV10 single point of a slab in our DFT code, 6 runs (80 to 116 atoms): 128 to 627 s each on 16 vCPUs (AMD EPYC, Intel Xeon).", "r²SCAN+rVV10 relaxation of a slab in our DFT code (36 atoms): 205 s on 16 vCPUs (AMD EPYC).", "r²SCAN+rVV10 single point of a slab in our DFT code (36 atoms): 99 s on 16 vCPUs (AMD EPYC)."]}